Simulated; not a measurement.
{"property": "ideal shear strength", "host": "Ag", "host_structure": "fcc", "load": "shear on (1 1 0) along [0 0 1]", "series": ["Ideal strengths of fcc Ag", "The ideal strength of fcc crystals in shear on (1 1 0) along [0 0 1]"], "definition": "The crystal's (1 1 0) planes, whose normal is z, are sheared evenly towards [0 0 1], which is x, with its atoms and the other five stresses relaxed. The ideal strength is the first peak of the true stress against the engineering strain, along a path that keeps the cell's periodicity and the symmetry that the load leaves. It is an upper bound for a crystal with no defects, and real ones usually fail far below it.", "method": "r²SCAN, PBEsol and RPBE each relaxed the crystal and followed its own path, in VASP 6.6.1 (a patched build), in a cell of 1 atom with 39,304 k-points and Methfessel–Paxton smearing of 0.3 eV. All values are from plane waves to 600 eV and the PAW dataset Ag_sv_GW. Stresses were corrected for the basis's Pulay stress. An optimiser of ours relaxed whatever the load's symmetry leaves free, until what was left should change the stress by about 1% or 0.02 GPa, though a point, even the peak, can be some 6% high where the crystal is about to give way. The highest point was then nudged, within that symmetry, and relaxed again more tightly. A fall of under 2% or 0.12 GPa isn't counted as a peak. The peak is the highest calculated point, so its strain can be off by half a step, and its stress can be about 2% low. The runs had no spin. r²SCAN's path was tested near its highest stress, and further back if it was unstable there. The test took the phonons by finite displacements (Phonopy), at the 32 wavevectors of a supercell of 32 atoms with 240 k-points, and long waves in every direction from the elastic constants under that stress. It misses instabilities at other wavevectors, and any that has healed by that strain. Wavevectors are in the conventional cell's reciprocal vectors. There is no spin–orbit coupling, zero-point motion or temperature.", "known_errors": "On the cases calculated so far, the main method missed its check against published measurements, most of them taken from abstracts or at second hand: a crystal's lowest limit in shear differed from the stress at an indenter's first pop-in by 38% (1.9 GPa) at the median of 22 crystals, and was the higher in 12, and the order was right in 83% of the pairs whose measurements differ by over 30%. In a sample of cases, a finer k-mesh with less smearing moved most peaks by under 1%, but several metals' by up to 7%. Where a curve pauses, the mesh can also decide whether that pause counts as the first peak, and so change the value severalfold. Single points in a second code, our DFT code, on the same structures gave most peak stresses within 2%, and all over 1 GPa within 6%. A metal's first slope is less certain than its peak. ", "peak_stress_GPa": {"r2SCAN": 6.93, "PBEsol": 8.37, "RPBE": 5.65}, "agreement": "The methods span 2.72 GPa, or 39% of their mean size.", "strain_at_the_peak_percent": {"r2SCAN": 23.0, "PBEsol": 24.5, "RPBE": 24.5}, "how_the_path_ends": {"r2SCAN, PBEsol and RPBE": "The stress passes through a smooth peak."}, "earlier_instability": "In r²SCAN the path becomes unstable at about 14.2% strain and 5.51 GPa, which is 79% of its highest stress, by a long elastic wave that runs along about (0, -1, 0) in x, y and z and moves the atoms along (0.6, 0, 0.8). Beyond that the crystal would leave this path. It may fail there, or turn into a less symmetric form that carries more, which wasn't followed.", "peak_stress_over_modulus_under_this_load_r2SCAN": 0.167, "unstrained_crystal": {"space_group": "Fm-3m (225)", "conventional_cell_to_which_the_indices_refer": {"r2SCAN": {"a_ang": 4.106}, "PBEsol": {"a_ang": 4.055}, "RPBE": {"a_ang": 4.211}}, "modulus_under_this_load_from_the_elastic_constants_r2SCAN_GPa": 42, "the_same_from_a_parabola_through_the_path's_first_three_points_r2SCAN_GPa": 41, "structure_r2SCAN": {"cell_ang": [[2.053, -1.452, 1.452], [2.053, 1.452, 1.452], [0.0, 0.0, 2.903]], "atoms_ang": ["Ag 0.000 0.000 0.000"]}}, "path_r2SCAN": {"columns": ["strain_percent", "stress_GPa", "energy_meV_per_atom", "volume_change_percent", "strain_along_z_percent", "the_Ag–Ag_bond_that_stretches_most_ang"], "rows": ["0.0 | 0.0 | 0.0 | 0.0 | 0.0 | 2.903", "1.4 | 0.58 | 0.4 | 0.0 | 0.0 | 2.918", "3.5 | 1.48 | 2.8 | 0.1 | -0.1 | 2.942", "7.0 | 3.02 | 11.3 | 0.5 | -0.3 | 2.984", "10.5 | 4.38 | 25.3 | 1.0 | -0.7 | 3.031", "14.0 | 5.46 | 43.8 | 1.7 | -1.2 | 3.082", "17.5 | 6.32 | 65.5 | 2.5 | -1.9 | 3.141", "21.0 | 6.87 | 89.2 | 3.6 | -2.9 | 3.205", "23.0 | 6.93 | 102.5 | 4.1 | -3.6 | 3.247", "24.5 | 6.91 | 112.5 | 4.6 | -4.2 | 3.281", "26.2 | 6.75 | 123.5 | 5.1 | -5.0 | 3.323", "28.0 | 6.46 | 133.9 | 5.6 | -5.9 | 3.367"]}, "tests_of_stability_r2SCAN": {"columns": ["strain_percent", "lowest_phonon", "stiffness_of_the_softest_long_wave_GPa"], "rows": ["14.0 | 1.00 THz at q = (0.5, -0.5, 0) | 0.2", "17.5 | 0.06i THz at q = (0.5, -0.5, 0) | -3.1", "21.0 | 0.92i THz at q = (0.5, -0.5, 0) | -7.4"]}, "path_PBEsol_strain_percent_and_stress_GPa": "0.0 0.0; 1.4 0.72; 3.5 1.8; 7.0 3.57; 10.5 5.14; 14.0 6.45; 17.5 7.5; 21.0 8.27; 24.5 8.37; 26.2 8.27; 28.0 8.02", "path_RPBE_strain_percent_and_stress_GPa": "0.0 0.0; 1.4 0.47; 3.5 1.18; 7.0 2.38; 10.5 3.47; 14.0 4.36; 17.5 5.07; 21.0 5.53; 24.5 5.65; 28.0 5.47", "at_the_highest_stress_r2SCAN": {"space_group": "C2/m (12)", "stresses_xx_yy_zz_yz_xz_xy_GPa_tension_positive": [0.0, 0.0, 0.01, 0.0, 6.93, 0.0], "bonds_in_the_cell_with_their_lengths_unstrained_and_here_ang": ["2 Ag–Ag: 2.90 to 3.25", "1 Ag–Ag: 2.90 to 2.92", "1 Ag–Ag: 2.90 to 2.88", "2 Ag–Ag: 2.90 to 2.76"], "structure": {"cell_ang": [[2.542, -1.459, 1.399], [2.542, 1.459, 1.399], [0.667, 0.0, 2.798]], "atoms_ang": ["Ag 0.000 0.000 0.000"]}}, "run_times": ["r²SCAN relaxation of the crystal, in VASP (1 atoms): 276 s on 16 vCPUs (AMD EPYC).", "r²SCAN relaxations along the path, in VASP, 8 runs (1 atoms): 1,257 to 2,864 s each on 16 vCPUs (AMD EPYC, Intel Xeon).", "r²SCAN phonons and stiffness of the unstrained crystal, in VASP (32 atoms): 4,095 s on 32 vCPUs (AMD EPYC).", "r²SCAN phonons and stiffness of the strained crystal, in VASP, 3 runs (32 atoms): 12,907 to 16,177 s each on 32 vCPUs (AMD EPYC).", "PBEsol relaxation of the crystal, in VASP (1 atoms): 75 s on 16 vCPUs (AMD EPYC).", "PBEsol relaxations along the path, in VASP, 3 runs (1 atoms): 1,234 to 1,926 s each on 16 vCPUs (AMD EPYC).", "RPBE relaxation of the crystal, in VASP (1 atoms): 79 s on 16 vCPUs (AMD EPYC).", "RPBE relaxations along the path, in VASP, 4 runs (1 atoms): 1,482 to 2,140 s each on 16 vCPUs (AMD EPYC, Intel Xeon)."]}